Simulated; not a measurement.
{"material": "I4/mmm Pt₂Si(112) on Pbam Ca₂SnO₄(101)", "family": "metals on semiconductors and insulators", "design": {"substrate": "Ca2SnO4", "film": "Pt2Si", "fit": 1}, "method": "One abrupt interface between two stoichiometric slabs in vacuum, at 0 K, with the film strained to the substrate. Indices are on the axes of each space group's standard setting. Each crystal was relaxed beforehand in r²SCAN+rVV10 in VASP. The learned potential PET-MAD ranked its faces and endings, and with D3 chose the arrangement, and but for magnetic metals and some other magnets set the film's thinning and inner displacements and each slab's far face, which DFT holds as they are. r²SCAN+rVV10 in our DFT code (PAW, 480 eV, dipole correction) relaxed up to 6 Å on each side of the interface, and the same atoms of each slab alone, for up to three pairs of endings. The values are those of the pair with the highest work of separation less the cost of its two cuts, which is the potential's less what the bare slabs gain in DFT. Band edges are those of the unstrained bulk crystals in HSE06, plus any spin–orbit shift from r²SCAN in VASP, lined up by the atoms' potentials in each slab's middle, and followed to the interface along any field there.", "check_against_measurements": {"summary": "The barriers were compared with published measurements on 249 pairs, whatever face was measured and with a pair's two barriers related by its measured gap, and were 0.45 eV off for electrons and 0.53 for holes (root mean square), with the largest misses on wide gaps. Their differences between two substrates under one metal beat predicting none, though for electrons only narrowly without the gaps of over 5 eV, but those between two metals on one substrate didn't: they were 0.44 eV off against 0.38, though 70% of those measured at 0.2 eV or more had the right sign. The works were compared with those of 62 pairs, mostly from liquid drops on ceramics or glass and then raised by 28% (the median by which the solid metals' calculated surface energies exceed their liquids' measured surface tensions), and were 0.76 J/m² too high on average, most of all on nitrides, SiC and diamond, and their differences were worse than predicting none (1.04 against 0.54 J/m²). The dipole is unchecked. Where two metals' barriers were calculated to differ by 0.65 eV or more, the measured difference was typically a third of that, so a ranking of metals is the calculation's, and may not hold in real contacts. The 25 electron barriers that were calculated at 0.6 eV or less, with 1.5 eV or more for holes, were 0.5 eV too low on average. About a fifth of the library was added after this comparison: most of its magnets, ordered alloys and semimetals, every crystal of over 24 atoms, and those with Pr, Nd or a noble gas. Eleven electron barriers with those metals, seven of them Cr's, were then 0.77 eV off, or 0.43 without Cr on BN, which was 2.2 eV too low. Three more were stopped unfinished.", "properties": {"electron barrier": {"bar": "missed, with an error in a change of substrate of 0.63 eV, against a bar of 0.40 and 1.31 for predicting no change", "least_change_taken_as_resolved": "0.65 eV"}, "hole barrier": {"bar": "missed, with an error in a change of substrate of 0.80 eV, against a bar of 0.40 and 1.71 for predicting no change", "least_change_taken_as_resolved": "0.8 eV"}}, "failed": {"a barrier's change between two metals on one substrate": "an error of 0.44 eV, against a bar of 0.40 and 0.38 for predicting no change", "work of separation": "an error in a change of 1.04 J/m², against a bar of 0.45 and 0.54 for predicting no change"}}, "known_limit": "Against measurements of liquid metals on crystals with a gap, this method's works of separation did worse than predicting no change. They are those of ideal, clean faces, and can be many times the measured ones, above all on diamond, SiC and nitrides.", "warnings": ["Nothing tests how far the two crystals would react in time, or whether this interface could be grown. Other faces, endings or oxygen contents can give very different values."], "caution": "Some of these results are doubtful; see the notes after them.", "substrate": {"formula": "Ca2SnO4", "space_group": "Pbam", "lattice_lengths_A": [5.748, 9.68, 3.268], "face": "(101)", "cells_in_the_ending": 1, "outer_planes_before_relaxing": "O, CaO at 0.5 Å, CaSn at 0.9 Å, O₂ at 1.3 Å (the cut goes through a plane of O₃, and leaves it partly filled, with O)", "on_the_relaxed_bare_face": "each element's outermost atom lies at a depth of 0.0 Å for O, 0.2 Å for Ca and 0.6 Å for Sn", "hse06_gap_eV": 4.47, "r2scan_rvv10_gap_without_spin_orbit_coupling_eV": 3.46, "spin_orbit_coupling_included": true, "bare_ionisation_energy_eV": 6.29, "bare_electron_affinity_eV": 1.82}, "film": {"formula": "Pt2Si", "space_group": "I4/mmm", "lattice_lengths_A": [3.938, 3.938, 5.954], "face": "(112)", "cells_in_the_ending": 1, "outer_planes_before_relaxing": "Pt₂Si, Pt₂Si at 2.0 Å", "on_the_relaxed_bare_face": "each element's outermost atom lies at a depth of 0.0 Å for Si and 0.1 Å for Pt", "note": "The lattice lengths are the unstrained crystal's, and the bare levels the strained film's.", "bare_work_function_eV": 5.4}, "fit": "3 cells of Pt₂Si(112) on 1 of Ca₂SnO₄(101), with [1-31] along [10-1], in 64.0 Å² and 145 atoms; the film is strained by −1.1% and −5.0% in the plane and +3.3% along its normal", "values": {"electron_barrier_eV": 1.45, "hole_barrier_eV": 3.02, "work_of_separation_J_per_m2": 1.38, "shortest_distance_across_A": 1.66, "interface_dipole_eV": 2.13}, "standard_errors": {}, "definitions": {"electron_barrier_eV": "The substrate's conduction edge less the Fermi level.", "hole_barrier_eV": "The Fermi level less the substrate's valence edge.", "work_of_separation_J_per_m2": "The energy to part the interface into two relaxed slabs, with the film still strained.", "shortest_distance_across_A": "The shortest distance between an atom of the substrate and one of the film.", "interface_dipole_eV": "How far joining raises the film's levels against the substrate's, from where a common vacuum level puts them."}, "search": ["the learned potential PET-MAD, with D3's dispersion, relaxed 32 placings, and has a work of separation of 1.44 J/m² for this one", "Ca₂SnO₄ ends, before relaxing and in one cell of its face, in O, CaO at 0.5 Å, CaSn at 0.9 Å, O₂ at 1.3 Å (the cut goes through a plane of O₃, and leaves it partly filled, with O)", "Pt₂Si ends, before relaxing and in one cell of its face, in Pt₂Si, Pt₂Si at 2.0 Å"], "other_endings": [], "bonding": "shortest distance across 1.66 Å (Si–O, the film's atom first); contacts within 1.17 times their covalent radii and 0.7 Å of both atoms' shortest: Si–O 3.1 per nm² at 1.66–1.70 Å, Pt–Sn 1.6 per nm² at 2.66 Å, Pt–Ca 4.7 per nm² at 3.02–3.22 Å", "structure": {"cell_A": [[6.612, 0.0, 0.0], [0.0, 9.68, 0.0], [0.0, 0.0, 44.8]], "symbols": "O O Ca Sn Ca O O O O Ca Sn Ca O O O O Ca Sn Ca O O O O Ca Sn Ca O O O O Ca Sn Ca O O O O Ca Sn Ca O O O O Ca Sn Ca O O O O Ca Sn Ca O O O O Ca Sn Ca O O O O Ca Sn Ca O O O O Ca Sn Ca O O O O Ca Sn Ca O O O O Ca Sn Ca O O Pt Pt Si Pt Pt Si Pt Pt Si Pt Pt Si Pt Pt Si Pt Pt Si Pt Pt Si Pt Pt Si Pt Pt Si Pt Pt Si Pt Pt Si Pt Pt Si Pt Pt Si Pt Pt Si Pt Pt Si Pt Pt Si Pt Pt Si Pt Pt Si", "substrate_atoms": 91, "positions_from_the_learned_potential_A": [[1.82, 4.42, 7.16], [5.6, 3.1, 7.16], [2.65, 6.39, 7.38], [6.51, 4.74, 7.71], [3.4, 2.91, 7.61], [0.43, 6.71, 7.82], [4.24, 0.36, 8.32], [4.54, 5.5, 8.31], [1.66, 1.76, 8.6], [5.3, 7.93, 8.72], [2.44, 0.05, 9.17], [6.0, 1.69, 8.96], [2.93, 7.76, 9.23], [0.11, 4.41, 9.75], [0.43, 9.14, 9.75], [4.08, 3.01, 9.92], [1.09, 6.63, 10.19], [4.74, 4.87, 10.35], [1.83, 3.11, 10.55], [5.44, 6.75, 10.76], [2.65, 0.42, 11.18], [2.83, 5.35, 11.15], [0.0, 1.85, 11.35], [3.62, 7.9, 11.61], [0.64, 9.67, 11.81], [4.36, 1.8, 11.95], [1.34, 7.8, 12.19], [5.1, 4.36, 12.42], [5.33, 9.21, 12.55], [2.47, 2.97, 12.81], [6.11, 6.6, 13.0], [3.15, 4.84, 13.2], [0.2, 3.08, 13.4], [3.84, 6.71, 13.59], [0.98, 0.48, 13.84], [1.21, 5.32, 13.97], [4.97, 1.87, 14.23], [2.0, 7.92, 14.42], [5.65, 0.0, 14.62], [2.7, 1.76, 14.82], [6.34, 7.81, 15.01], [3.48, 4.36, 15.26], [3.71, 9.21, 15.39], [0.86, 2.97, 15.65], [4.5, 6.6, 15.84], [1.54, 4.84, 16.04], [5.2, 3.08, 16.24], [2.22, 6.71, 16.43], [5.98, 0.48, 16.68], [6.21, 5.32, 16.81], [3.35, 1.87, 17.07], [0.38, 7.92, 17.26], [4.04, 0.0, 17.46], [1.08, 1.76, 17.66], [4.72, 7.81, 17.85], [1.87, 4.36, 18.1], [2.1, 9.21, 18.23], [5.85, 2.97, 18.49], [2.88, 6.6, 18.68], [6.54, 4.84, 18.88], [3.58, 3.08, 19.08], [0.61, 6.71, 19.27], [4.36, 0.48, 19.52], [4.6, 5.31, 19.69], [1.75, 1.89, 19.9], [5.35, 7.89, 20.1], [2.44, 0.01, 20.25], [6.07, 1.8, 20.5], [3.07, 7.81, 20.68], [0.28, 4.35, 20.95], [0.45, 9.25, 20.87], [4.26, 2.97, 21.39], [1.27, 6.51, 21.54], [4.95, 4.85, 21.76], [2.02, 3.06, 21.9], [5.63, 6.71, 22.15], [2.66, 0.5, 22.32], [3.03, 5.35, 22.64], [0.12, 1.86, 22.8], [3.68, 7.98, 22.93], [0.65, 9.59, 22.88], [4.36, 1.6, 23.49], [1.43, 7.85, 23.46], [5.34, 4.39, 23.79], [5.45, 9.24, 23.65], [2.66, 3.0, 24.13], [6.33, 6.85, 24.53], [3.49, 4.76, 24.63], [0.46, 3.14, 24.6], [3.99, 6.94, 24.89], [1.18, 5.17, 25.51], [0.23, 5.01, 37.56], [4.61, 6.59, 37.57], [4.63, 4.19, 37.64], [3.57, 5.02, 35.49], [5.74, 3.39, 35.49], [1.35, 4.21, 35.58], [0.3, 5.05, 33.43], [4.67, 6.66, 33.44], [4.69, 4.25, 33.45], [3.62, 5.08, 31.38], [5.79, 3.47, 31.37], [1.4, 4.27, 31.32], [0.36, 5.14, 29.22], [4.69, 6.69, 29.33], [4.74, 4.29, 29.3], [3.69, 5.13, 27.26], [5.78, 3.43, 27.3], [1.39, 4.46, 27.05], [4.64, 1.78, 37.56], [2.41, 3.37, 37.57], [2.42, 0.96, 37.64], [1.37, 1.79, 35.49], [3.54, 0.17, 35.49], [5.76, 0.98, 35.58], [4.71, 1.83, 33.43], [2.46, 3.44, 33.44], [2.48, 1.02, 33.45], [1.43, 1.86, 31.37], [3.58, 0.23, 31.38], [5.81, 1.05, 31.37], [4.72, 1.85, 29.34], [2.5, 3.48, 29.31], [2.52, 1.05, 29.17], [1.4, 1.94, 27.26], [3.59, 0.15, 27.14], [5.78, 1.04, 27.21], [2.43, 8.24, 37.56], [0.21, 0.14, 37.57], [0.22, 7.41, 37.64], [5.78, 8.24, 35.49], [1.33, 6.62, 35.49], [3.56, 7.44, 35.58], [2.51, 8.28, 33.43], [0.26, 0.21, 33.44], [0.28, 7.47, 33.45], [5.83, 8.3, 31.38], [1.37, 6.67, 31.37], [3.6, 7.5, 31.36], [2.56, 8.35, 29.35], [0.3, 0.26, 29.34], [0.31, 7.53, 29.28], [5.83, 8.32, 27.31], [1.62, 6.94, 27.3], [3.79, 7.46, 26.46]], "relaxed_positions_A": [[1.82, 4.42, 7.16], [5.6, 3.1, 7.16], [2.65, 6.39, 7.38], [6.51, 4.74, 7.71], [3.4, 2.91, 7.61], [0.43, 6.71, 7.82], [4.24, 0.36, 8.32], [4.54, 5.5, 8.31], [1.66, 1.76, 8.6], [5.3, 7.93, 8.72], [2.44, 0.05, 9.17], [6.0, 1.69, 8.96], [2.93, 7.76, 9.23], [0.11, 4.41, 9.75], [0.43, 9.14, 9.75], [4.08, 3.01, 9.92], [1.09, 6.63, 10.19], [4.74, 4.87, 10.35], [1.83, 3.11, 10.55], [5.44, 6.75, 10.76], [2.65, 0.42, 11.18], [2.83, 5.35, 11.15], [0.0, 1.85, 11.35], [3.62, 7.9, 11.61], [0.64, 9.67, 11.81], [4.36, 1.8, 11.95], [1.34, 7.8, 12.19], [5.1, 4.36, 12.42], [5.33, 9.21, 12.55], [2.47, 2.97, 12.81], [6.11, 6.6, 13.0], [3.15, 4.84, 13.2], [0.2, 3.08, 13.4], [3.84, 6.71, 13.59], [0.98, 0.48, 13.84], [1.21, 5.32, 13.97], [4.97, 1.87, 14.23], [2.0, 7.92, 14.42], [5.65, 0.0, 14.62], [2.7, 1.76, 14.82], [6.34, 7.81, 15.01], [3.48, 4.36, 15.26], [3.71, 9.21, 15.39], [0.86, 2.97, 15.65], [4.5, 6.6, 15.84], [1.54, 4.84, 16.04], [5.2, 3.08, 16.24], [2.22, 6.71, 16.43], [5.98, 0.48, 16.68], [6.21, 5.32, 16.81], [3.35, 1.87, 17.07], [0.38, 7.92, 17.26], [4.04, 0.0, 17.46], [1.08, 1.76, 17.66], [4.72, 7.81, 17.85], [1.87, 4.36, 18.1], [2.1, 9.21, 18.23], [5.85, 2.97, 18.49], [2.88, 6.6, 18.68], [6.54, 4.84, 18.88], [3.58, 3.08, 19.08], [0.61, 6.71, 19.27], [4.36, 0.48, 19.52], [4.59, 5.31, 19.68], [1.75, 1.89, 19.89], [5.36, 7.89, 20.11], [2.43, 0.01, 20.25], [6.07, 1.79, 20.49], [3.07, 7.81, 20.68], [0.27, 4.35, 20.94], [0.45, 9.25, 20.88], [4.25, 2.97, 21.37], [1.27, 6.53, 21.54], [4.94, 4.85, 21.75], [2.01, 3.06, 21.89], [5.63, 6.7, 22.15], [2.65, 0.5, 22.31], [3.04, 5.36, 22.64], [0.13, 1.86, 22.78], [3.68, 7.97, 22.94], [0.66, 9.59, 22.88], [4.35, 1.62, 23.43], [1.42, 7.86, 23.46], [5.34, 4.37, 23.77], [5.44, 9.25, 23.61], [2.65, 3.0, 24.11], [6.33, 6.86, 24.52], [3.5, 4.75, 24.65], [0.45, 3.14, 24.59], [3.99, 6.97, 24.92], [1.14, 5.15, 25.51], [0.25, 5.02, 37.62], [4.63, 6.6, 37.63], [4.64, 4.19, 37.7], [3.59, 5.02, 35.55], [5.76, 3.4, 35.55], [1.37, 4.21, 35.64], [0.32, 5.06, 33.49], [4.68, 6.67, 33.49], [4.7, 4.25, 33.51], [3.63, 5.07, 31.43], [5.81, 3.47, 31.4], [1.41, 4.27, 31.37], [0.37, 5.11, 29.25], [4.69, 6.68, 29.36], [4.75, 4.27, 29.32], [3.67, 5.1, 27.28], [5.79, 3.41, 27.32], [1.37, 4.46, 27.05], [4.65, 1.79, 37.62], [2.43, 3.37, 37.63], [2.44, 0.96, 37.7], [1.39, 1.8, 35.55], [3.55, 0.17, 35.55], [5.78, 0.99, 35.64], [4.73, 1.83, 33.49], [2.48, 3.44, 33.49], [2.5, 1.03, 33.51], [1.43, 1.85, 31.42], [3.59, 0.24, 31.44], [5.82, 1.04, 31.4], [4.71, 1.82, 29.36], [2.51, 3.48, 29.36], [2.51, 1.05, 29.25], [1.41, 1.96, 27.31], [3.59, 0.11, 27.25], [5.8, 1.03, 27.22], [2.45, 8.24, 37.62], [0.22, 0.15, 37.63], [0.24, 7.42, 37.7], [5.79, 8.25, 35.55], [1.35, 6.63, 35.55], [3.57, 7.44, 35.64], [2.52, 8.29, 33.49], [0.27, 0.22, 33.49], [0.3, 7.48, 33.51], [5.83, 8.29, 31.43], [1.38, 6.67, 31.42], [3.61, 7.48, 31.41], [2.55, 8.33, 29.42], [0.3, 0.26, 29.37], [0.31, 7.52, 29.34], [5.82, 8.31, 27.35], [1.62, 6.93, 27.35], [3.8, 7.42, 26.5]], "largest_force_eV_per_A": 0.026}, "notes_on_the_results": {"warnings": ["Ca₂SnO₄'s bare levels, and so the dipole, are those of its partly filled plane, and may be far from a real surface's. So may the line-up, where the crystals hardly bond."]}, "run_times": ["structure search with the learned potential PET-MAD and D3 (145 atoms): 291 s on 16 vCPUs (AMD EPYC).", "r²SCAN+rVV10 potentials and edges of a bulk crystal in our DFT code (14 atoms): 17 s on 16 vCPUs (Intel Xeon).", "HSE06 band edges of a bulk crystal in our DFT code (14 atoms): 13 s on 16 vCPUs (AMD EPYC).", "r²SCAN+rVV10 relaxation of a slab in our DFT code, 3 runs (54 to 145 atoms): 66 to 2,069 s each on 16 vCPUs (Intel Xeon).", "r²SCAN+rVV10 single point of a slab in our DFT code, 3 runs (54 to 145 atoms): 73 to 1,526 s each on 16 vCPUs (Intel Xeon)."]}